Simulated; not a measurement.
{"formula": "La3AsO7", "space_group": "Cmcm", "property": "effective masses", "method": {"name": "r²SCAN without spin–orbit coupling or phonons, as the bare bands' conductivity masses, averaged over each edge's carriers at 300 K", "program": "The DFT code and BoltzTraP2 26.3.1", "known_error": "We have no test on bands as narrow as its holes', whose masses depend strongly on the functional, and whose real carriers often hop as small polarons, while in our tests the electrons' masses of 12 semiconductors were 8% off HSE06's."}, "notes": ["A carrier's mass is the harmonic mean over directions.", "The distance to the next band is the least at one k-point, among the states within 0.1 eV of the edge.", "Coordinates of k are in the reciprocal axes of the conventional cell.", "The remaining notes are on the crystal's structure and ground state.", "The gap in r²SCAN is typically 20 to 30% too narrow, by our tests."], "values": {"electron_mass_mₑ": 0.8, "electron_masses_by_direction_mₑ": {"along b": 0.68, "along a": 0.85, "along c": 0.89}, "electron_density_of_states_mass_mₑ": 0.78, "effective_density_of_conduction_states_at_300_K_per_cm3": 1.7e+19, "conduction_bottom_at": "Γ", "distance_to_the_next_conduction_band_eV": 1.34, "hole_mass_mₑ": 6.5, "hole_masses_by_direction_mₑ": {"along c": 4.0, "along b": 6.8, "along a": 14}, "hole_density_of_states_mass_mₑ": 8.9, "effective_density_of_valence_states_at_300_K_per_cm3": 6.6e+20, "valence_top_at": "near k = (0.25, 1, 0)", "distance_to_the_next_valence_band_eV": 0.04}, "structure": {"cell": {"a": 7.629, "b": 10.886, "c": 7.692}, "sites": [["La", "4a", 0, 0, 0], ["La", "8g", 0.2338, 0.2675, 0.25], ["As", "4b", 0, 0.5, 0], ["O", "4c", 0, 0.1319, 0.25], ["O", "4c", 0, 0.4487, 0.25], ["O", "4c", 0, 0.8715, 0.25], ["O", "16h", 0.1746, 0.384, 0.5265]], "relaxed_in": "r²SCAN", "starting_structure": "a guess, made by putting other elements into a known structure and scaling its cell"}, "ground_state": {"method": "r²SCAN", "program": "dft", "energy_above_hull_meV_per_atom": 127, "magnetic_order": "none"}, "notes_on_the_results": {"notes": ["The remaining notes are on the crystal's structure and ground state.", "The crystal lies 127 meV per atom above another structure of this formula, one built by analogy with a form of La₃PO₇, in space group C2/m."]}, "run_times": {"this_property": ["r²SCAN single point with band energies, 6 runs (22 atoms, 36 k-points): from 10 s (bands at 25 k-points) to 34 s (bands at 320 k-points) on 16 vCPUs (AMD EPYC), summing to 2.2 min.", "r²SCAN single point with band energies (22 atoms, 36 k-points, bands at 1 k-point): 13 s on 4 vCPUs (AMD EPYC).", "BoltzTraP2, band interpolation and Boltzmann transport (22 atoms, 7 bands, 472 irreducible k-points): 17 s on 4 vCPUs (AMD EPYC).", "Together these used 37 vCPU-minutes."]}}